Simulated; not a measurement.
{"material": "P6₃mc Ru₇B₃(11-20) on P6₃mc BeO(11-20)", "family": "metals on semiconductors and insulators", "design": {"substrate": "BeO", "film": "Ru7B3", "fit": 1}, "method": "One abrupt interface between two stoichiometric slabs in vacuum, at 0 K, with the film strained to the substrate. Each crystal was relaxed beforehand in r²SCAN+rVV10 in VASP. The learned potential PET-MAD ranked its faces and endings, and with D3 chose the arrangement, and but for a ferromagnet set the film's thinning and inner displacements and each slab's far face, which DFT holds as they are. r²SCAN+rVV10 in our DFT code (PAW, 480 eV, dipole correction) relaxed up to 6 Å on each side of the interface, and the same atoms of each slab alone, for up to three pairs of endings. The values are those of the pair with the highest work of separation less what its two cuts cost in the potential. Band edges are those of the unstrained bulk crystals in HSE06, plus any spin–orbit shift from r²SCAN in VASP, lined up by the atoms' potentials in each slab's middle, and followed to the interface along any field there.", "check_against_measurements": {"summary": "The barriers were compared with published measurements on 249 pairs, whatever face was measured and with a pair's two barriers related by its measured gap, and were 0.45 eV off for electrons and 0.53 for holes (root mean square), with the largest misses on wide gaps. Their differences between two substrates under one metal beat predicting none, though for electrons only narrowly without the gaps of over 5 eV, but those between two metals on one substrate didn't: they were 0.44 eV off against 0.38, though 70% of those measured at 0.2 eV or more had the right sign. The works were compared with those of 62 pairs, mostly from liquid drops on ceramics or glass and then raised by 28% (the median by which the solid metals' calculated surface energies exceed their liquids' measured surface tensions), and were 0.76 J/m² too high on average, most of all on nitrides, SiC and diamond, and their differences were worse than predicting none (1.04 against 0.54 J/m²). The dipole is unchecked. Where two metals' barriers were calculated to differ by 0.65 eV or more, the measured difference was typically a third of that, so a ranking of metals is the calculation's, and may not hold in real contacts. The 25 electron barriers that were calculated at 0.6 eV or less, with 1.5 eV or more for holes, were 0.5 eV too low on average. About a fifth of the library was added after this comparison: most of its magnets, ordered alloys and semimetals, every crystal of over 24 atoms, and those with Pr, Nd or a noble gas. Eleven electron barriers with those metals, seven of them Cr's, were then 0.77 eV off, or 0.43 without Cr on BN, which was 2.2 eV too low. Three more were stopped unfinished.", "properties": {"electron barrier": {"bar": "missed, with an error in a change of substrate of 0.63 eV, against a bar of 0.40 and 1.31 for predicting no change", "least_change_taken_as_resolved": "0.65 eV"}, "hole barrier": {"bar": "missed, with an error in a change of substrate of 0.80 eV, against a bar of 0.40 and 1.71 for predicting no change", "least_change_taken_as_resolved": "0.8 eV"}}, "failed": {"a barrier's change between two metals on one substrate": "an error of 0.44 eV, against a bar of 0.40 and 0.38 for predicting no change", "work of separation": "an error in a change of 1.04 J/m², against a bar of 0.45 and 0.54 for predicting no change"}}, "known_limit": "Against measurements of liquid metals on crystals with a gap, this method's works of separation did worse than predicting no change. They are those of ideal, clean faces, and can be many times the measured ones, above all on diamond, SiC and nitrides. Where a line on other endings gives only their values, their warnings weren't printed. Such an ending may have a field, charge in its bands, next to no gap or rearranged atoms, as about half of those in a test of junctions did.", "warnings": ["Nothing tests whether the two crystals would react, or whether this interface could be grown. Other faces, endings or oxygen contents can give very different values."], "substrate": {"formula": "BeO", "space_group": "P6_3mc", "lattice_lengths_A": [2.689, 2.689, 4.366], "face": "(11-20)", "cells_in_the_ending": 1, "outer_planes_before_relaxing": "Be₂O₂, Be₂O₂ at 1.3 Å, Be₂O₂ at 2.7 Å", "hse06_gap_eV": 9.59, "spin_orbit_coupling_included": false, "bare_ionisation_energy_eV": 8.56, "bare_electron_affinity_eV": -1.03}, "film": {"formula": "Ru7B3", "space_group": "P6_3mc", "lattice_lengths_A": [7.454, 7.454, 4.7], "face": "(11-20)", "cells_in_the_ending": 1, "outer_planes_before_relaxing": "Ru₄B₂, Ru₄B₂ at 0.9 Å, Ru₆B₂ at 2.4 Å", "bare_work_function_eV": 5.05}, "fit": "1 cell of Ru₇B₃(11-20) on 3 of BeO(11-20), with [0001] along [1-100], in 61.0 Å² and 224 atoms; the film is strained by +1.5% and −0.9% in the plane and −0.1% along its normal", "values": {"electron_barrier_eV": 4.82, "hole_barrier_eV": 4.77, "work_of_separation_J_per_m2": 1.26, "shortest_distance_across_A": 1.54, "interface_dipole_eV": 1.26}, "standard_errors": {}, "definitions": {"electron_barrier_eV": "The substrate's conduction edge less the Fermi level.", "hole_barrier_eV": "The Fermi level less the substrate's valence edge.", "work_of_separation_J_per_m2": "The energy to part the interface into two relaxed slabs, with the film still strained.", "shortest_distance_across_A": "The shortest distance between an atom of the substrate and one of the film.", "interface_dipole_eV": "How far joining raises the film's levels against the substrate's, from where a common vacuum level puts them."}, "search": ["the learned potential PET-MAD, with D3's dispersion, relaxed 48 placings of 3 pairs of endings, and has a work of separation of 1.55 J/m² for this one", "BeO ends, before relaxing and in one cell of its face, in Be₂O₂, Be₂O₂ at 1.3 Å, Be₂O₂ at 2.7 Å", "Ru₇B₃ ends, before relaxing and in one cell of its face, in Ru₄B₂, Ru₄B₂ at 0.9 Å, Ru₆B₂ at 2.4 Å"], "other_endings": ["in the same DFT with Ru₇B₃ ending in Ru₆B₂, Ru₄B₂ at 1.4 Å, Ru₄B₂ at 2.3 Å, which ranks 0.12 J/m² behind: electron barrier 5.02 eV, hole barrier 4.57 eV, dipole +0.80 eV and work of separation 1.14 J/m²", "in the same DFT with Ru₇B₃ ending in Ru₃B, Ru₄B₂ at 1.4 Å, Ru₄B₂ at 2.3 Å, which ranks 0.27 J/m² behind: electron barrier 4.96 eV, hole barrier 4.64 eV, dipole +0.63 eV and work of separation 1.26 J/m²"], "bonding": "shortest distance across 1.54 Å (B–O, the film's atom first); contacts within 1.17 times their covalent radii and 0.7 Å of both atoms' shortest: B–O 3.3 per nm² at 1.54–1.55 Å, Ru–O 6.6 per nm² at 2.10–2.27 Å, Ru–Be 14.8 per nm² at 2.34–2.79 Å", "structure": {"cell_A": [[0.0, 4.657, 0.0], [-13.099, 0.0, 0.0], [0.0, 0.0, 43.2]], "symbols": "Be Be O O Be Be O O Be Be O O Be Be O O Be Be O O Be Be O O Be Be O O Be Be O O Be Be O O Be Be O O Be Be O O Be Be O O Be Be O O Be Be O O Be Be O O Be Be O O Be Be O O Be Be O O Be Be O O Be Be O O Be Be O O Be Be O O Be Be O O Be Be O O Be Be O O Be Be O O Be Be O O Be Be O O Be Be O O Be Be O O Be Be O O Be Be O O Be Be O O Be Be O O Be Be O O Be Be O O Ru Ru Ru Ru Ru Ru B B Ru Ru Ru Ru B B B B Ru Ru Ru Ru Ru Ru Ru Ru Ru Ru B B Ru Ru Ru Ru B B B B Ru Ru Ru Ru Ru Ru Ru Ru Ru Ru B B Ru Ru Ru Ru B B B B Ru Ru Ru Ru Ru Ru Ru Ru Ru Ru B B Ru Ru Ru Ru B B B B Ru Ru Ru Ru", "substrate_atoms": 144, "positions_from_the_learned_potential_A": [[-4.47, 0.61, 6.96], [-6.66, 4.05, 6.96], [-5.98, 0.76, 6.78], [-8.16, 3.9, 6.78], [-4.36, 3.09, 8.04], [-6.55, 1.57, 8.04], [-6.01, 3.11, 8.07], [-8.19, 1.55, 8.08], [-4.37, 0.77, 9.45], [-6.55, 3.89, 9.45], [-6.02, 0.78, 9.43], [-8.2, 3.88, 9.43], [-4.37, 3.1, 10.77], [-6.55, 1.55, 10.77], [-6.02, 3.1, 10.77], [-8.2, 1.55, 10.77], [-4.37, 0.78, 12.11], [-6.55, 3.88, 12.11], [-6.02, 0.78, 12.11], [-8.2, 3.88, 12.11], [-4.37, 3.1, 13.46], [-6.55, 1.55, 13.46], [-6.02, 3.1, 13.46], [-8.2, 1.55, 13.46], [-4.37, 0.78, 14.8], [-6.55, 3.88, 14.8], [-6.02, 0.78, 14.8], [-8.2, 3.88, 14.8], [-4.37, 3.1, 16.15], [-6.55, 1.55, 16.15], [-6.02, 3.1, 16.15], [-8.2, 1.55, 16.15], [-4.37, 0.77, 17.46], [-6.55, 3.88, 17.46], [-6.01, 0.77, 17.49], [-8.2, 3.89, 17.49], [-4.37, 3.09, 18.79], [-6.55, 1.55, 18.79], [-6.02, 3.09, 18.8], [-8.21, 1.56, 18.82], [-4.36, 0.75, 20.13], [-6.55, 3.88, 20.12], [-6.01, 0.74, 20.16], [-8.2, 3.92, 20.16], [-4.38, 3.03, 21.38], [-6.59, 1.58, 21.38], [-5.96, 3.02, 21.34], [-8.17, 1.61, 21.37], [-0.11, 0.61, 6.96], [-2.29, 4.05, 6.96], [-1.61, 0.76, 6.78], [-3.79, 3.9, 6.78], [-13.1, 3.09, 8.04], [-2.18, 1.57, 8.04], [-1.65, 3.11, 8.07], [-3.83, 1.55, 8.08], [-0.0, 0.77, 9.45], [-2.19, 3.89, 9.45], [-1.65, 0.78, 9.43], [-3.83, 3.88, 9.43], [-0.0, 3.1, 10.77], [-2.18, 1.55, 10.77], [-1.65, 3.1, 10.77], [-3.83, 1.55, 10.77], [-0.0, 0.78, 12.11], [-2.18, 3.88, 12.11], [-1.65, 0.78, 12.11], [-3.83, 3.88, 12.11], [-0.0, 3.1, 13.46], [-2.18, 1.55, 13.46], [-1.65, 3.1, 13.46], [-3.83, 1.55, 13.46], [-0.0, 0.78, 14.8], [-2.18, 3.88, 14.8], [-1.65, 0.78, 14.8], [-3.83, 3.88, 14.8], [-0.0, 3.1, 16.15], [-2.18, 1.55, 16.15], [-1.65, 3.1, 16.15], [-3.83, 1.55, 16.15], [-0.0, 0.78, 17.48], [-2.18, 3.88, 17.47], [-1.64, 0.78, 17.5], [-3.82, 3.88, 17.49], [-0.01, 3.1, 18.82], [-2.19, 1.56, 18.81], [-1.64, 3.11, 18.82], [-3.83, 1.55, 18.81], [-0.02, 0.76, 20.16], [-2.18, 3.9, 20.15], [-1.63, 0.78, 20.17], [-3.81, 3.88, 20.16], [-0.05, 3.09, 21.49], [-2.2, 1.59, 21.49], [-1.61, 3.11, 21.44], [-3.79, 1.56, 21.39], [-8.84, 0.61, 6.96], [-11.02, 4.05, 6.96], [-10.34, 0.76, 6.78], [-12.53, 3.9, 6.78], [-8.73, 3.09, 8.04], [-10.91, 1.57, 8.04], [-10.38, 3.11, 8.07], [-12.56, 1.55, 8.08], [-8.74, 0.77, 9.45], [-10.92, 3.89, 9.45], [-10.38, 0.78, 9.43], [-12.57, 3.88, 9.43], [-8.73, 3.1, 10.77], [-10.92, 1.55, 10.77], [-10.38, 3.1, 10.77], [-12.57, 1.55, 10.77], [-8.73, 0.78, 12.11], [-10.92, 3.88, 12.11], [-10.38, 0.78, 12.11], [-12.57, 3.88, 12.11], [-8.73, 3.1, 13.46], [-10.92, 1.55, 13.46], [-10.38, 3.1, 13.46], [-12.57, 1.55, 13.46], [-8.73, 0.78, 14.8], [-10.92, 3.88, 14.8], [-10.38, 0.78, 14.8], [-12.57, 3.88, 14.8], [-8.73, 3.1, 16.15], [-10.92, 1.55, 16.15], [-10.38, 3.1, 16.15], [-12.57, 1.55, 16.15], [-8.74, 0.78, 17.46], [-10.92, 3.88, 17.48], [-10.38, 0.78, 17.52], [-12.56, 3.88, 17.51], [-8.74, 3.11, 18.79], [-10.93, 1.56, 18.85], [-10.38, 3.11, 18.87], [-12.56, 1.55, 18.86], [-8.76, 0.78, 20.14], [-10.94, 3.9, 20.18], [-10.39, 0.77, 20.25], [-12.55, 3.88, 20.23], [-8.75, 3.07, 21.34], [-10.91, 1.5, 21.62], [-10.35, 3.08, 21.53], [-12.55, 1.56, 21.52], [-0.58, 2.17, 36.39], [-9.4, 4.5, 36.39], [-6.71, 0.63, 36.39], [-3.29, 2.95, 36.39], [-11.03, 2.06, 36.4], [-12.05, 4.39, 36.39], [-7.52, 3.41, 36.42], [-2.47, 1.08, 36.42], [-5.8, 3.02, 35.2], [-4.19, 0.69, 35.21], [-1.45, 4.41, 35.21], [-8.54, 2.08, 35.22], [-12.8, 1.0, 34.94], [-10.3, 3.34, 34.95], [-6.2, 1.03, 34.46], [-3.79, 3.35, 34.46], [-7.98, 4.44, 34.23], [-2.01, 2.11, 34.23], [-12.36, 2.98, 34.21], [-10.73, 0.65, 34.22], [-7.18, 2.14, 32.86], [-2.81, 4.47, 32.86], [-0.06, 0.62, 32.85], [-9.94, 2.95, 32.86], [-4.45, 2.12, 32.85], [-5.54, 4.45, 32.85], [-0.93, 3.35, 32.84], [-9.06, 1.03, 32.84], [-12.35, 2.96, 31.5], [-10.75, 0.63, 31.51], [-7.99, 4.47, 31.49], [-2.01, 2.13, 31.5], [-6.23, 1.01, 31.26], [-3.76, 3.35, 31.26], [-12.78, 1.01, 30.76], [-10.31, 3.35, 30.76], [-1.45, 4.47, 30.53], [-8.56, 2.13, 30.53], [-5.8, 2.97, 30.52], [-4.2, 0.62, 30.51], [-0.62, 2.13, 29.15], [-9.36, 4.46, 29.15], [-6.61, 0.64, 29.15], [-3.4, 2.94, 29.15], [-11.0, 2.14, 29.15], [-12.09, 4.45, 29.15], [-7.47, 3.35, 29.15], [-2.51, 1.03, 29.15], [-5.79, 3.0, 27.81], [-4.19, 0.64, 27.8], [-1.43, 4.46, 27.79], [-8.57, 2.13, 27.79], [-12.79, 0.98, 27.51], [-10.31, 3.32, 27.51], [-6.24, 0.99, 27.11], [-3.72, 3.35, 27.09], [-8.02, 4.48, 26.83], [-1.98, 2.15, 26.82], [-12.37, 2.96, 26.84], [-10.72, 0.64, 26.84], [-7.08, 2.13, 25.56], [-2.84, 4.47, 25.47], [-13.08, 0.62, 25.41], [-10.04, 2.94, 25.42], [-4.43, 2.16, 25.48], [-5.52, 4.49, 25.47], [-0.91, 3.38, 25.38], [-9.1, 1.05, 25.4], [-12.36, 2.9, 24.11], [-10.81, 0.55, 24.01], [-8.08, 4.3, 24.13], [-1.97, 2.01, 24.17], [-6.31, 0.86, 23.71], [-3.69, 3.29, 23.75], [-12.84, 1.04, 22.95], [-10.19, 3.46, 23.0], [-1.44, 4.38, 23.22], [-8.51, 1.99, 23.42], [-5.86, 2.99, 23.41], [-4.15, 0.67, 23.31]], "relaxed_positions_A": [[-4.47, 0.61, 6.96], [-6.66, 4.05, 6.96], [-5.98, 0.76, 6.78], [-8.16, 3.9, 6.78], [-4.36, 3.09, 8.04], [-6.55, 1.57, 8.04], [-6.01, 3.11, 8.07], [-8.19, 1.55, 8.08], [-4.37, 0.77, 9.45], [-6.55, 3.89, 9.45], [-6.02, 0.78, 9.43], [-8.2, 3.88, 9.43], [-4.37, 3.1, 10.77], [-6.55, 1.55, 10.77], [-6.02, 3.1, 10.77], [-8.2, 1.55, 10.77], [-4.37, 0.78, 12.11], [-6.55, 3.88, 12.11], [-6.02, 0.78, 12.11], [-8.2, 3.88, 12.11], [-4.37, 3.1, 13.46], [-6.55, 1.55, 13.46], [-6.02, 3.1, 13.46], [-8.2, 1.55, 13.46], [-4.37, 0.78, 14.8], [-6.55, 3.88, 14.8], [-6.02, 0.78, 14.8], [-8.2, 3.88, 14.8], [-4.37, 3.1, 16.15], [-6.55, 1.55, 16.15], [-6.02, 3.1, 16.15], [-8.2, 1.55, 16.15], [-4.36, 0.77, 17.48], [-6.55, 3.88, 17.48], [-6.02, 0.77, 17.48], [-8.21, 3.88, 17.49], [-4.36, 3.1, 18.82], [-6.55, 1.55, 18.82], [-6.02, 3.1, 18.8], [-8.21, 1.56, 18.82], [-4.35, 0.76, 20.16], [-6.54, 3.88, 20.15], [-6.01, 0.74, 20.17], [-8.2, 3.92, 20.16], [-4.37, 3.03, 21.41], [-6.59, 1.58, 21.41], [-5.95, 3.01, 21.34], [-8.17, 1.63, 21.38], [-0.11, 0.61, 6.96], [-2.29, 4.05, 6.96], [-1.61, 0.76, 6.78], [-3.79, 3.9, 6.78], [-13.1, 3.09, 8.04], [-2.18, 1.57, 8.04], [-1.65, 3.11, 8.07], [-3.83, 1.55, 8.08], [-0.0, 0.77, 9.45], [-2.19, 3.89, 9.45], [-1.65, 0.78, 9.43], [-3.83, 3.88, 9.43], [-0.0, 3.1, 10.77], [-2.18, 1.55, 10.77], [-1.65, 3.1, 10.77], [-3.83, 1.55, 10.77], [-0.0, 0.78, 12.11], [-2.18, 3.88, 12.11], [-1.65, 0.78, 12.11], [-3.83, 3.88, 12.11], [-0.0, 3.1, 13.46], [-2.18, 1.55, 13.46], [-1.65, 3.1, 13.46], [-3.83, 1.55, 13.46], [-0.0, 0.78, 14.8], [-2.18, 3.88, 14.8], [-1.65, 0.78, 14.8], [-3.83, 3.88, 14.8], [-0.0, 3.1, 16.15], [-2.18, 1.55, 16.15], [-1.65, 3.1, 16.15], [-3.83, 1.55, 16.15], [0.0, 0.78, 17.5], [-2.18, 3.88, 17.49], [-1.64, 0.78, 17.49], [-3.83, 3.88, 17.48], [-0.01, 3.1, 18.85], [-2.18, 1.56, 18.84], [-1.64, 3.11, 18.82], [-3.83, 1.55, 18.81], [-0.02, 0.75, 20.19], [-2.17, 3.9, 20.19], [-1.63, 0.78, 20.18], [-3.81, 3.88, 20.16], [-0.04, 3.08, 21.53], [-2.19, 1.58, 21.54], [-1.6, 3.1, 21.45], [-3.78, 1.57, 21.39], [-8.84, 0.61, 6.96], [-11.02, 4.05, 6.96], [-10.34, 0.76, 6.78], [-12.53, 3.9, 6.78], [-8.73, 3.09, 8.04], [-10.91, 1.57, 8.04], [-10.38, 3.11, 8.07], [-12.56, 1.55, 8.08], [-8.74, 0.77, 9.45], [-10.92, 3.89, 9.45], [-10.38, 0.78, 9.43], [-12.57, 3.88, 9.43], [-8.73, 3.1, 10.77], [-10.92, 1.55, 10.77], [-10.38, 3.1, 10.77], [-12.57, 1.55, 10.77], [-8.73, 0.78, 12.11], [-10.92, 3.88, 12.11], [-10.38, 0.78, 12.11], [-12.57, 3.88, 12.11], [-8.73, 3.1, 13.46], [-10.92, 1.55, 13.46], [-10.38, 3.1, 13.46], [-12.57, 1.55, 13.46], [-8.73, 0.78, 14.8], [-10.92, 3.88, 14.8], [-10.38, 0.78, 14.8], [-12.57, 3.88, 14.8], [-8.73, 3.1, 16.15], [-10.92, 1.55, 16.15], [-10.38, 3.1, 16.15], [-12.57, 1.55, 16.15], [-8.74, 0.78, 17.49], [-10.92, 3.88, 17.5], [-10.39, 0.78, 17.51], [-12.56, 3.88, 17.51], [-8.74, 3.11, 18.82], [-10.92, 1.56, 18.87], [-10.39, 3.11, 18.87], [-12.56, 1.54, 18.86], [-8.76, 0.78, 20.17], [-10.94, 3.9, 20.21], [-10.39, 0.78, 20.25], [-12.55, 3.87, 20.23], [-8.73, 3.09, 21.38], [-10.9, 1.49, 21.67], [-10.36, 3.09, 21.52], [-12.55, 1.54, 21.52], [-0.58, 2.2, 36.44], [-9.41, 4.53, 36.44], [-6.71, 0.66, 36.44], [-3.29, 2.98, 36.44], [-11.03, 2.09, 36.45], [-12.05, 4.42, 36.45], [-7.52, 3.43, 36.47], [-2.47, 1.11, 36.47], [-5.8, 3.05, 35.26], [-4.19, 0.72, 35.26], [-1.45, 4.44, 35.27], [-8.55, 2.11, 35.27], [-12.8, 1.03, 34.99], [-10.3, 3.36, 35.0], [-6.21, 1.05, 34.51], [-3.79, 3.38, 34.51], [-7.98, 4.46, 34.28], [-2.01, 2.13, 34.28], [-12.37, 3.01, 34.27], [-10.73, 0.68, 34.27], [-7.18, 2.17, 32.91], [-2.81, 4.5, 32.91], [-0.06, 0.65, 32.9], [-9.94, 2.97, 32.91], [-4.45, 2.15, 32.91], [-5.54, 4.48, 32.91], [-0.93, 3.38, 32.89], [-9.06, 1.05, 32.9], [-12.35, 2.99, 31.56], [-10.75, 0.65, 31.56], [-7.99, 4.49, 31.55], [-2.01, 2.16, 31.55], [-6.23, 1.04, 31.32], [-3.76, 3.37, 31.32], [-12.78, 1.04, 30.81], [-10.31, 3.37, 30.81], [-1.45, 4.5, 30.58], [-8.56, 2.16, 30.58], [-5.8, 2.99, 30.57], [-4.2, 0.65, 30.57], [-0.62, 2.16, 29.2], [-9.36, 4.49, 29.21], [-6.61, 0.66, 29.2], [-3.4, 2.97, 29.2], [-11.0, 2.16, 29.2], [-12.1, 4.48, 29.2], [-7.47, 3.37, 29.2], [-2.51, 1.05, 29.2], [-5.77, 3.02, 27.86], [-4.2, 0.68, 27.86], [-1.44, 4.48, 27.82], [-8.55, 2.16, 27.8], [-12.8, 0.99, 27.54], [-10.29, 3.33, 27.55], [-6.24, 1.01, 27.15], [-3.72, 3.38, 27.12], [-8.01, 4.51, 26.85], [-1.98, 2.17, 26.86], [-12.37, 2.96, 26.89], [-10.72, 0.65, 26.9], [-7.06, 2.15, 25.57], [-2.85, 4.49, 25.5], [-13.03, 0.66, 25.43], [-10.08, 3.0, 25.44], [-4.42, 2.16, 25.52], [-5.5, 4.49, 25.52], [-0.9, 3.46, 25.45], [-9.1, 1.15, 25.45], [-12.36, 2.94, 24.15], [-10.75, 0.58, 24.05], [-8.06, 4.34, 24.25], [-1.92, 2.04, 24.24], [-6.29, 0.87, 23.74], [-3.68, 3.3, 23.77], [-12.87, 1.16, 22.98], [-10.22, 3.45, 23.02], [-1.44, 4.41, 23.3], [-8.52, 2.04, 23.47], [-5.87, 3.03, 23.44], [-4.11, 0.69, 23.36]], "largest_force_eV_per_A": 0.015}, "run_times": ["structure search with the learned potential PET-MAD and D3 (224 atoms): 565 s on 16 vCPUs (Intel Xeon).", "r²SCAN+rVV10 potentials and edges of a bulk crystal in our DFT code (4 atoms): 3 s on 16 vCPUs (AMD EPYC).", "HSE06 band edges of a bulk crystal in our DFT code (4 atoms): 4 s on 16 vCPUs (AMD EPYC).", "r²SCAN+rVV10 relaxation of a slab in our DFT code, 7 runs (80 to 224 atoms): 69 to 1,319 s each on 16 vCPUs (AMD EPYC, Intel Xeon).", "r²SCAN+rVV10 single point of a slab in our DFT code, 3 runs (224 atoms): 360 to 418 s each on 60 vCPUs (AMD EPYC).", "r²SCAN+rVV10 single point of a slab in our DFT code, 4 runs (80 to 144 atoms): 116 to 199 s each on 16 vCPUs (AMD EPYC, Intel Xeon)."]}